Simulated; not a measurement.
{"material": "P6₃/mmc CaIn₂P₂(10-10) on Fm-3m NaBr(100)", "family": "junctions of semiconductors and insulators", "design": {"substrate": "NaBr", "film": "CaIn2P2", "fit": 1}, "method": "One abrupt interface between two stoichiometric slabs in vacuum, at 0 K, with the film strained to the substrate. Indices are on the axes of each space group's standard setting. Each crystal was relaxed beforehand in r²SCAN+rVV10 in VASP. The learned potential PET-MAD ranked its faces and endings, and with D3 chose the arrangement, and but for magnetic metals and some other magnets set the film's thinning and inner displacements and each slab's far face, which DFT holds as they are. r²SCAN+rVV10 in our DFT code (PAW, 480 eV, dipole correction) relaxed up to 6 Å on each side of the interface, and the same atoms of each slab alone, for up to three pairs of endings. The values are those of the pair with the highest work of separation less the cost of its two cuts, which is the potential's less what the bare slabs gain in DFT. Band edges are those of the unstrained bulk crystals in HSE06, plus any spin–orbit shift from r²SCAN in VASP, lined up by the atoms' potentials in each slab's middle, and followed to the interface along any field there.", "check_against_measurements": {"summary": "The valence offsets were compared with published measurements on 103 pairs, whatever face was measured, and the conduction offsets on 40, many of them derived from measured gaps. They were 0.91 and 0.93 eV off (root mean square). Half of the valence offsets were within 0.38 eV, but 19 missed by over 1 eV, and the worst by 3.9 eV. Sorted afterwards, those with a face that is said to be made neutral by a partly filled plane, or with a warning of a field, did no better than predicting no change, and those with a gap of over 6 eV were about 1.2 eV off. The work and the dipole are unchecked. About a fifth of the library was added after this comparison: most of its magnets, ordered alloys and semimetals, every crystal of over 24 atoms, and those with Pr, Nd or a noble gas.", "properties": {"valence offset": {"bar": "missed, with a mean error in a change of 0.92 eV, against a bar of 0.35 and 1.76 for predicting no change", "least_change_taken_as_resolved": "0.95 eV"}, "conduction offset": {"bar": "missed, with a mean error in a change of 0.70 eV, against a bar of 0.35 and 1.42 for predicting no change", "least_change_taken_as_resolved": "0.95 eV"}}}, "known_limit": "Our DFT code often warns that a k-mesh, which is shifted off Γ, lacks the crystal's symmetry. For 107 bulk crystals with that warning, the HSE06 gaps were within 0.1 eV of VASP's. Its effect on the slabs is untested.", "warnings": ["Nothing tests how far the two crystals would react in time, or whether this interface could be grown. Other faces, endings or oxygen contents can give very different values."], "caution": "Some of these results are doubtful; see the notes after them.", "substrate": {"formula": "NaBr", "space_group": "Fm-3m", "lattice_lengths_A": [5.89, 5.89, 5.89], "face": "(100)", "cells_in_the_ending": 1, "outer_planes_before_relaxing": "NaBr, NaBr at 2.9 Å", "on_the_relaxed_bare_face": "each element's outermost atom lies at a depth of 0.0 Å for Br and 0.1 Å for Na", "hse06_gap_eV": 5.34, "r2scan_rvv10_gap_without_spin_orbit_coupling_eV": 5.01, "spin_orbit_coupling_included": true, "bare_ionisation_energy_eV": 6.89, "bare_electron_affinity_eV": 1.55}, "film": {"formula": "CaIn2P2", "space_group": "P6_3/mmc", "lattice_lengths_A": [4.036, 4.036, 17.422], "face": "(10-10)", "cells_in_the_ending": 1, "outer_planes_before_relaxing": "In₂, P₂ at 1.2 Å, Ca₂ at 2.3 Å", "on_the_relaxed_bare_face": "each element's outermost atom lies at a depth of 0.0 Å for In, 0.6 Å for P and 1.9 Å for Ca", "note": "The lattice lengths are the unstrained crystal's, and the bare levels the strained film's.", "hse06_gap_eV": 1.14, "r2scan_rvv10_gap_without_spin_orbit_coupling_eV": 0.86, "spin_orbit_coupling_included": true, "bare_ionisation_energy_eV": 3.5, "bare_electron_affinity_eV": 2.36}, "fit": "1 cell of CaIn₂P₂(10-10) on 4 of NaBr(100), with [1-210] along [011], in 69.4 Å² and 126 atoms; the film is strained by +3.2% and −4.4% in the plane and +0.4% along its normal", "values": {"valence_offset_eV": 4.47, "conduction_offset_eV": 0.27, "work_of_separation_J_per_m2": 0.29, "shortest_distance_across_A": 2.89, "interface_dipole_eV": 1.08, "alignment": "staggered (type II), with the lower conduction edge in NaBr and the higher valence edge in CaIn₂P₂"}, "standard_errors": {}, "definitions": {"valence_offset_eV": "The film's valence edge less the substrate's.", "conduction_offset_eV": "The film's conduction edge less the substrate's.", "work_of_separation_J_per_m2": "The energy to part the interface into two relaxed slabs, with the film still strained.", "shortest_distance_across_A": "The shortest distance between an atom of the substrate and one of the film.", "interface_dipole_eV": "How far joining raises the film's levels against the substrate's, from where a common vacuum level puts them."}, "search": ["the learned potential PET-MAD, with D3's dispersion, relaxed 32 placings, and has a work of separation of 0.41 J/m² for this one", "NaBr ends, before relaxing and in one cell of its face, in NaBr, NaBr at 2.9 Å", "CaIn₂P₂ ends, before relaxing and in one cell of its face, in In₂, P₂ at 1.2 Å, Ca₂ at 2.3 Å"], "other_endings": [], "bonding": "shortest distance across 2.89 Å (In–Br, the film's atom first); contacts within 1.17 times their covalent radii and 0.7 Å of both atoms' shortest: In–Br 2.9 per nm² at 2.89 Å", "structure": {"cell_A": [[4.165, 0.0, 0.0], [0.0, 16.66, 0.0], [0.0, 0.0, 60.48]], "symbols": "Na Br Na Br Na Br Na Br Na Br Na Br Na Br Na Br Na Br Na Br Na Br Na Br Na Br Na Br Na Br Na Br Na Br Na Br Na Br Na Br Na Br Na Br Na Br Na Br Na Br Na Br Na Br Na Br In In P P Ca Ca In In P P In In P P Ca Ca In In P P In In P P Ca Ca In In P P In In P P Ca Ca In In P P In In P P Ca Ca In In P P In In P P Ca Ca In In P P In In P P Ca Ca P P In In", "substrate_atoms": 56, "positions_from_the_learned_potential_A": [[0.0, 16.66, 7.76], [2.08, 2.08, 7.63], [2.09, 2.08, 10.62], [4.16, 16.66, 10.66], [0.0, 0.0, 13.59], [2.08, 2.08, 13.59], [2.08, 2.08, 16.54], [0.0, 0.0, 16.54], [0.0, 0.0, 19.48], [2.08, 2.08, 19.48], [2.08, 2.08, 22.44], [4.16, 0.02, 22.57], [4.16, 0.07, 25.56], [2.07, 2.06, 25.8], [0.0, 4.16, 7.76], [2.08, 6.24, 7.63], [2.09, 6.25, 10.62], [4.16, 4.16, 10.66], [0.0, 4.16, 13.59], [2.08, 6.25, 13.59], [2.08, 6.25, 16.54], [0.0, 4.16, 16.54], [0.0, 4.16, 19.48], [2.08, 6.25, 19.48], [2.08, 6.24, 22.44], [4.16, 4.16, 22.61], [4.16, 4.16, 25.52], [2.07, 6.26, 25.8], [0.0, 8.33, 7.76], [2.08, 10.41, 7.63], [2.09, 10.41, 10.62], [4.16, 8.33, 10.66], [4.16, 8.33, 13.59], [2.08, 10.41, 13.59], [2.08, 10.41, 16.54], [4.16, 8.33, 16.54], [0.0, 8.33, 19.48], [2.08, 10.41, 19.48], [2.08, 10.36, 22.28], [4.16, 8.3, 22.57], [4.16, 8.26, 25.56], [2.07, 10.43, 25.22], [0.0, 12.49, 7.76], [2.08, 14.57, 7.63], [2.09, 14.58, 10.62], [4.16, 12.49, 10.66], [0.0, 12.49, 13.59], [2.08, 14.58, 13.59], [2.08, 14.58, 16.54], [0.0, 12.49, 16.54], [0.0, 12.49, 19.48], [2.08, 14.58, 19.48], [2.08, 14.62, 22.27], [4.16, 12.49, 22.36], [4.15, 12.49, 25.11], [2.07, 14.55, 25.22], [2.06, 2.77, 52.82], [2.07, 5.55, 52.85], [4.15, 6.83, 52.12], [4.15, 1.48, 52.11], [2.07, 16.44, 50.76], [2.07, 8.51, 50.77], [4.15, 2.77, 49.72], [4.15, 5.54, 49.73], [4.15, 10.04, 49.71], [4.15, 14.92, 49.71], [2.07, 13.83, 48.6], [2.06, 11.13, 48.6], [2.07, 6.6, 48.55], [2.07, 1.7, 48.55], [4.15, 16.58, 47.39], [4.15, 8.37, 47.39], [2.07, 2.8, 46.17], [2.07, 5.5, 46.18], [2.07, 10.0, 46.2], [2.07, 14.96, 46.2], [4.16, 13.83, 45.05], [4.15, 11.13, 45.04], [4.16, 6.63, 45.02], [4.15, 1.67, 45.02], [2.07, 16.64, 43.86], [2.07, 8.31, 43.86], [4.15, 2.8, 42.67], [4.16, 5.5, 42.67], [4.15, 10.0, 42.69], [4.16, 14.96, 42.69], [2.08, 13.83, 41.54], [2.06, 11.13, 41.53], [2.07, 6.63, 41.52], [2.07, 1.67, 41.51], [4.15, 16.64, 40.35], [4.15, 8.31, 40.35], [2.07, 2.8, 39.16], [2.07, 5.5, 39.16], [2.07, 10.0, 39.18], [2.07, 14.96, 39.19], [4.16, 13.83, 38.03], [4.15, 11.13, 38.03], [4.16, 6.63, 38.01], [4.15, 1.67, 38.0], [2.07, 16.64, 36.84], [2.07, 8.31, 36.84], [4.15, 2.8, 35.65], [4.16, 5.5, 35.65], [4.15, 10.0, 35.67], [4.16, 14.96, 35.68], [2.08, 13.83, 34.53], [2.06, 11.13, 34.52], [2.07, 6.63, 34.5], [2.07, 1.67, 34.5], [4.15, 0.04, 33.3], [4.15, 8.25, 33.3], [2.06, 2.81, 32.1], [2.07, 5.5, 32.1], [2.07, 10.02, 32.14], [2.07, 14.94, 32.14], [4.15, 13.87, 30.99], [4.15, 11.09, 30.99], [4.15, 6.57, 30.99], [4.15, 1.72, 31.0], [2.06, 0.25, 29.89], [2.07, 8.05, 29.89], [4.15, 9.78, 28.61], [4.15, 15.19, 28.61], [2.07, 13.86, 27.98], [2.07, 11.1, 27.98]], "relaxed_positions_A": [[0.0, 16.66, 7.76], [2.08, 2.08, 7.63], [2.09, 2.08, 10.62], [4.16, 16.66, 10.66], [0.0, 0.0, 13.59], [2.08, 2.08, 13.59], [2.08, 2.08, 16.54], [0.0, 0.0, 16.54], [0.0, 0.0, 19.48], [2.08, 2.08, 19.48], [2.08, 2.09, 22.57], [4.16, 0.01, 22.51], [4.16, 0.03, 25.67], [2.08, 2.05, 25.61], [0.0, 4.16, 7.76], [2.08, 6.24, 7.63], [2.09, 6.25, 10.62], [4.16, 4.16, 10.66], [0.0, 4.16, 13.59], [2.08, 6.25, 13.59], [2.08, 6.25, 16.54], [0.0, 4.16, 16.54], [0.0, 4.16, 19.48], [2.08, 6.25, 19.48], [2.08, 6.24, 22.57], [4.16, 4.16, 22.55], [4.16, 4.16, 25.58], [2.08, 6.27, 25.62], [0.0, 8.33, 7.76], [2.08, 10.41, 7.63], [2.09, 10.41, 10.62], [4.16, 8.33, 10.66], [4.16, 8.33, 13.59], [2.08, 10.41, 13.59], [2.08, 10.41, 16.54], [4.16, 8.33, 16.54], [0.0, 8.33, 19.48], [2.08, 10.41, 19.48], [2.08, 10.36, 22.31], [4.16, 8.32, 22.5], [4.16, 8.29, 25.67], [2.07, 10.44, 25.19], [0.0, 12.49, 7.76], [2.08, 14.57, 7.63], [2.09, 14.58, 10.62], [4.16, 12.49, 10.66], [0.0, 12.49, 13.59], [2.08, 14.58, 13.59], [2.08, 14.58, 16.54], [0.0, 12.49, 16.54], [0.0, 12.49, 19.48], [2.08, 14.58, 19.48], [2.08, 14.62, 22.31], [4.16, 12.49, 22.34], [4.16, 12.49, 25.15], [2.07, 14.54, 25.19], [2.06, 2.77, 52.83], [2.07, 5.55, 52.86], [4.15, 6.84, 52.13], [4.15, 1.49, 52.11], [2.07, 16.45, 50.77], [2.07, 8.52, 50.77], [4.15, 2.78, 49.72], [4.15, 5.54, 49.73], [4.15, 10.05, 49.72], [4.15, 14.92, 49.72], [2.07, 13.84, 48.61], [2.06, 11.14, 48.6], [2.07, 6.61, 48.56], [2.07, 1.71, 48.56], [4.15, 16.59, 47.4], [4.15, 8.38, 47.4], [2.07, 2.8, 46.18], [2.07, 5.5, 46.18], [2.07, 10.0, 46.2], [2.07, 14.96, 46.21], [4.16, 13.83, 45.05], [4.15, 11.13, 45.05], [4.16, 6.63, 45.03], [4.15, 1.67, 45.03], [2.07, 16.65, 43.86], [2.07, 8.32, 43.86], [4.15, 2.8, 42.67], [4.16, 5.5, 42.68], [4.15, 10.0, 42.7], [4.15, 14.96, 42.7], [2.08, 13.83, 41.55], [2.06, 11.13, 41.54], [2.07, 6.63, 41.52], [2.07, 1.67, 41.52], [4.15, 16.65, 40.36], [4.15, 8.32, 40.36], [2.07, 2.8, 39.17], [2.07, 5.5, 39.17], [2.07, 10.0, 39.19], [2.07, 14.96, 39.19], [4.16, 13.83, 38.04], [4.15, 11.13, 38.03], [4.16, 6.63, 38.02], [4.15, 1.67, 38.01], [2.07, 16.65, 36.85], [2.07, 8.32, 36.85], [4.15, 2.8, 35.66], [4.16, 5.5, 35.66], [4.15, 10.0, 35.68], [4.15, 14.96, 35.69], [2.08, 13.83, 34.53], [2.06, 11.13, 34.53], [2.07, 6.63, 34.51], [2.07, 1.67, 34.5], [4.15, 0.07, 33.33], [4.15, 8.24, 33.33], [2.07, 2.8, 32.13], [2.07, 5.5, 32.13], [2.07, 10.03, 32.12], [2.07, 14.93, 32.12], [4.15, 13.88, 30.98], [4.15, 11.08, 30.97], [4.15, 6.57, 30.98], [4.15, 1.74, 30.98], [2.07, 0.24, 29.97], [2.07, 8.06, 29.96], [4.15, 9.74, 28.57], [4.15, 15.23, 28.57], [2.07, 13.87, 28.01], [2.07, 11.1, 28.01]], "largest_force_eV_per_A": 0.058}, "notes_on_the_results": {"warnings": ["Alone, the slab of CaIn₂P₂ has states deep in its gap, as a face that isn't fully reconstructed does. Its bare levels, the dipole and the work may therefore be far from a real surface's, and so may the line-up where the crystals hardly bond.", "The joined cell has next to no gap in r²SCAN, so the offsets depend on how the states there are filled."]}, "run_times": ["structure search with the learned potential PET-MAD and D3 (126 atoms): 252 s on 16 vCPUs (AMD EPYC).", "r²SCAN+rVV10 potentials and edges of a bulk crystal in our DFT code, 2 runs (2 to 10 atoms): 4 to 14 s each on 16 vCPUs (AMD EPYC, Intel Xeon).", "HSE06 band edges of a bulk crystal in our DFT code, 2 runs (2 to 10 atoms): 5 to 13 s each on 16 vCPUs (AMD EPYC, Intel Xeon).", "r²SCAN+rVV10 relaxation of a slab in our DFT code, 3 runs (56 to 126 atoms): 32 to 479 s each on 16 vCPUs (AMD EPYC, Intel Xeon).", "r²SCAN+rVV10 single point of a slab in our DFT code, 3 runs (56 to 126 atoms): 40 to 303 s each on 16 vCPUs (Intel Xeon)."]}